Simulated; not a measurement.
{"material": "Fm-3m HfB₁₂(110) on P-4m2 AlInAs₂(100) [zincblende (110)]", "family": "metals on semiconductors and insulators", "design": {"substrate": "AlInAs2", "film": "HfB12", "fit": 1}, "method": "One abrupt interface between two stoichiometric slabs in vacuum, at 0 K, with the film strained to the substrate. Indices are on the axes of each space group's standard setting. Each crystal was relaxed beforehand in r²SCAN+rVV10 in VASP. The learned potential PET-MAD ranked its faces and endings, and with D3 chose the arrangement, and but for magnetic metals and some other magnets set the film's thinning and inner displacements and each slab's far face, which DFT holds as they are. r²SCAN+rVV10 in our DFT code (PAW, 480 eV, dipole correction) relaxed up to 6 Å on each side of the interface, and the same atoms of each slab alone, for up to three pairs of endings. The values are those of the pair with the highest work of separation less the cost of its two cuts, which is the potential's less what the bare slabs gain in DFT. Band edges are those of the unstrained bulk crystals in HSE06, plus any spin–orbit shift from r²SCAN in VASP, lined up by the atoms' potentials in each slab's middle, and followed to the interface along any field there.", "check_against_measurements": {"summary": "The barriers were compared with published measurements on 249 pairs, whatever face was measured and with a pair's two barriers related by its measured gap, and were 0.45 eV off for electrons and 0.53 for holes (root mean square), with the largest misses on wide gaps. Their differences between two substrates under one metal beat predicting none, though for electrons only narrowly without the gaps of over 5 eV, but those between two metals on one substrate didn't: they were 0.44 eV off against 0.38, though 70% of those measured at 0.2 eV or more had the right sign. The works were compared with those of 62 pairs, mostly from liquid drops on ceramics or glass and then raised by 28% (the median by which the solid metals' calculated surface energies exceed their liquids' measured surface tensions), and were 0.76 J/m² too high on average, most of all on nitrides, SiC and diamond, and their differences were worse than predicting none (1.04 against 0.54 J/m²). The dipole is unchecked. Where two metals' barriers were calculated to differ by 0.65 eV or more, the measured difference was typically a third of that, so a ranking of metals is the calculation's, and may not hold in real contacts. The 25 electron barriers that were calculated at 0.6 eV or less, with 1.5 eV or more for holes, were 0.5 eV too low on average. About a fifth of the library was added after this comparison: most of its magnets, ordered alloys and semimetals, every crystal of over 24 atoms, and those with Pr, Nd or a noble gas. Eleven electron barriers with those metals, seven of them Cr's, were then 0.77 eV off, or 0.43 without Cr on BN, which was 2.2 eV too low. Three more were stopped unfinished.", "properties": {"electron barrier": {"bar": "missed, with an error in a change of substrate of 0.63 eV, against a bar of 0.40 and 1.31 for predicting no change", "least_change_taken_as_resolved": "0.65 eV"}, "hole barrier": {"bar": "missed, with an error in a change of substrate of 0.80 eV, against a bar of 0.40 and 1.71 for predicting no change", "least_change_taken_as_resolved": "0.8 eV"}}, "failed": {"a barrier's change between two metals on one substrate": "an error of 0.44 eV, against a bar of 0.40 and 0.38 for predicting no change", "work of separation": "an error in a change of 1.04 J/m², against a bar of 0.45 and 0.54 for predicting no change"}}, "known_limit": "Against measurements of liquid metals on crystals with a gap, this method's works of separation did worse than predicting no change. They are those of ideal, clean faces, and can be many times the measured ones, above all on diamond, SiC and nitrides.", "warnings": ["Under this face, AlInAs₂'s ordered cell has planes with unlike shares of In and Al, where a random alloy's are alike. So its bare levels and the values belong to this ordering and ending, and needn't be the alloy's.", "AlInAs₂ is a small ordered cell, which stands for a crystal whose mixed atoms are usually disordered. Its gap and band edges may differ from a random one's by a few tenths of an eV.", "Nothing tests how far the two crystals would react in time, or whether this interface could be grown. Other faces, endings or oxygen contents can give very different values."], "substrate": {"formula": "AlInAs2", "space_group": "P-4m2", "lattice_lengths_A": [4.14, 4.14, 5.898], "face": "(100)", "cells_in_the_ending": 1, "outer_planes_before_relaxing": "AlAs, InAs at 2.1 Å", "on_the_relaxed_bare_face": "each element's outermost atom lies at a depth of 0.0 Å for As, 0.8 Å for Al and 2.2 Å for In", "hse06_gap_eV": 1.4, "r2scan_rvv10_gap_without_spin_orbit_coupling_eV": 1.22, "spin_orbit_coupling_included": true, "bare_ionisation_energy_eV": 5.44, "bare_electron_affinity_eV": 4.04}, "film": {"formula": "HfB12", "space_group": "Fm-3m", "lattice_lengths_A": [7.364, 7.364, 7.364], "face": "(110)", "cells_in_the_ending": 1, "outer_planes_before_relaxing": "B₅, B₅ at 0.9 Å, HfB₂ at 1.8 Å, B₅ at 2.6 Å", "on_the_relaxed_bare_face": "each element's outermost atom lies at a depth of 0.0 Å for B and 1.8 Å for Hf", "note": "The lattice lengths are the unstrained crystal's, and the bare levels the strained film's.", "bare_work_function_eV": 5.22}, "fit": "2 cells of HfB₁₂(110) on 3 of AlInAs₂(100), with [001] along [011], in 73.3 Å² and 176 atoms; the film is strained by −1.9% and −2.6% in the plane and +0.7% along its normal", "values": {"electron_barrier_eV": 0.98, "hole_barrier_eV": 0.42, "work_of_separation_J_per_m2": 2.1, "shortest_distance_across_A": 2.06, "interface_dipole_eV": 0.19}, "standard_errors": {}, "definitions": {"electron_barrier_eV": "The substrate's conduction edge less the Fermi level.", "hole_barrier_eV": "The Fermi level less the substrate's valence edge.", "work_of_separation_J_per_m2": "The energy to part the interface into two relaxed slabs, with the film still strained.", "shortest_distance_across_A": "The shortest distance between an atom of the substrate and one of the film.", "interface_dipole_eV": "How far joining raises the film's levels against the substrate's, from where a common vacuum level puts them."}, "search": ["the learned potential PET-MAD, with D3's dispersion, relaxed 48 placings of 6 pairs of endings, and has a work of separation of 2.23 J/m² for this one", "AlInAs₂ ends, before relaxing and in one cell of its face, in AlAs, InAs at 2.1 Å", "HfB₁₂ ends, before relaxing and in one cell of its face, in B₅, B₅ at 0.9 Å, HfB₂ at 1.8 Å, B₅ at 2.6 Å", "AlInAs₂'s indices are on its ordered cell's axes, and its (100) is the (110) face of its parent zincblende"], "other_endings": ["in the same DFT with AlInAs₂ ending in InAs, AlAs at 2.1 Å, which ranks 0.32 J/m² behind: electron barrier 0.43 eV, hole barrier 0.97 eV, dipole +0.85 eV and work of separation 1.79 J/m², with a bare ionisation energy of 5.33 eV for AlInAs₂ and B–As nearest across (its joined cell's furthest atom, of B, moved 0.85 Å)", "in the same DFT with HfB₁₂ ending in B₅, HfB₂ at 0.9 Å, B₅ at 1.8 Å, B₅ at 2.6 Å, which ranks 0.52 J/m² behind: electron barrier 0.15 eV, hole barrier 1.25 eV, dipole +1.05 eV and work of separation 1.58 J/m², with a bare work function of 5.24 eV for HfB₁₂ and B–As nearest across (its joined cell's furthest atom, of B, moved 1.63 Å; less sure, for charge in r²SCAN's own bands and a rearranged joined cell)"], "bonding": "shortest distance across 2.06 Å (B–As, the film's atom first); contacts within 1.17 times their covalent radii and 0.7 Å of both atoms' shortest: B–As 5.5 per nm² at 2.06–2.25 Å, B–Al 4.1 per nm² at 2.14–2.15 Å", "structure": {"cell_A": [[4.14, 5.898, 0.0], [-8.28, 5.898, 0.0], [0.0, 0.0, 48.0]], "symbols": "In As Al As In As Al As In As Al As In As Al As In As Al As In As Al As In As Al As In As Al As In As Al As In As Al As In As Al As In As Al As In As Al As In As Al As In As Al As In As Al As In As Al As In As Al As Hf B B B B B B B B B B B B Hf B B B B B B B B B B B B Hf B B B B B B B B B B B B Hf B B B B B B B B B B B B Hf B B B B B B B B B B B B Hf B B B B B B B B B B B B Hf B B B B B B B B B B B B Hf B B B B B B B B B B B B", "substrate_atoms": 72, "positions_from_the_learned_potential_A": [[-4.14, 5.46, 7.59], [-2.07, 9.97, 6.93], [-2.07, 8.85, 9.11], [-4.14, 7.5, 9.18], [-4.14, 5.88, 11.27], [-2.07, 10.16, 11.23], [-2.07, 8.85, 13.32], [-4.14, 7.5, 13.32], [-4.14, 5.9, 15.39], [-2.07, 10.2, 15.39], [-2.07, 8.85, 17.46], [-4.14, 7.5, 17.46], [-4.14, 5.9, 19.53], [-2.07, 10.2, 19.53], [-2.07, 8.85, 21.6], [-4.14, 7.5, 21.6], [-4.14, 5.9, 23.67], [-2.07, 10.2, 23.67], [-2.07, 8.84, 25.7], [-4.13, 7.51, 25.72], [-4.11, 5.89, 27.78], [-2.05, 10.24, 27.7], [-2.0, 8.94, 29.77], [-4.05, 7.52, 29.76], [-4.14, 11.36, 7.59], [2.07, 4.08, 6.93], [-6.21, 8.85, 9.11], [0.0, 1.6, 9.18], [-4.14, 11.78, 11.27], [2.07, 4.27, 11.23], [2.07, 2.95, 13.32], [0.0, 1.6, 13.32], [0.0, 0.0, 15.39], [2.07, 4.3, 15.39], [2.07, 2.95, 17.46], [0.0, 1.6, 17.46], [0.0, 0.0, 19.53], [2.07, 4.3, 19.53], [2.07, 2.95, 21.6], [0.0, 1.6, 21.6], [0.0, 0.0, 23.67], [2.07, 4.3, 23.67], [-6.19, 8.85, 25.72], [0.01, 1.63, 25.77], [-8.23, 5.92, 27.86], [2.09, 4.34, 27.74], [-5.92, 9.13, 29.9], [0.06, 1.82, 29.96], [-0.0, 5.46, 7.59], [-2.07, 4.08, 6.93], [-2.07, 2.95, 9.11], [0.0, 7.5, 9.18], [0.0, 5.88, 11.27], [-2.07, 4.27, 11.23], [-2.07, 2.95, 13.32], [0.0, 7.5, 13.32], [-0.0, 5.9, 15.39], [-2.07, 4.3, 15.39], [-2.07, 2.95, 17.46], [0.0, 7.5, 17.46], [-0.0, 5.9, 19.53], [-2.07, 4.3, 19.53], [-2.07, 2.95, 21.6], [0.0, 7.5, 21.6], [-0.0, 5.9, 23.67], [-2.07, 4.3, 23.67], [-2.1, 2.91, 25.72], [-0.03, 7.46, 25.76], [-0.07, 5.78, 27.81], [-2.14, 4.22, 27.79], [-2.13, 2.9, 29.88], [-0.12, 7.39, 29.8], [-3.26, 8.64, 40.9], [-6.78, 6.72, 41.07], [0.21, 1.76, 40.97], [-5.06, 9.93, 40.48], [-1.28, 1.09, 40.62], [-5.27, 7.1, 40.49], [0.33, 3.39, 40.63], [-6.62, 5.17, 40.53], [2.91, 5.53, 39.71], [-5.32, 8.5, 39.52], [1.71, 3.83, 39.71], [-3.8, 10.65, 39.53], [-4.97, 5.44, 39.66], [-7.18, 7.01, 38.48], [1.63, 5.16, 38.63], [-3.85, 9.07, 38.68], [-5.1, 5.54, 37.94], [-5.19, 8.5, 37.78], [3.12, 5.62, 37.87], [-3.76, 10.53, 37.79], [1.69, 3.59, 37.88], [-5.16, 7.05, 36.98], [-1.01, 1.12, 36.98], [-6.54, 5.09, 36.98], [0.4, 3.11, 36.98], [-5.19, 10.02, 36.92], [-3.17, 8.57, 36.28], [-6.55, 6.56, 36.07], [0.38, 1.63, 36.04], [-5.03, 9.96, 35.19], [-1.08, 1.03, 35.25], [-5.14, 7.04, 35.17], [0.45, 3.23, 35.27], [-6.53, 5.12, 35.1], [2.94, 5.52, 34.32], [-5.26, 8.49, 34.37], [1.74, 3.81, 34.35], [-3.77, 10.68, 34.18], [-5.09, 5.59, 34.09], [-7.34, 7.21, 33.73], [1.78, 5.07, 32.99], [-3.76, 9.0, 33.72], [-4.75, 5.24, 32.31], [-5.07, 8.37, 32.64], [3.38, 5.64, 32.55], [-3.62, 10.27, 32.44], [1.69, 3.41, 32.57], [-5.46, 6.74, 32.3], [-0.87, 1.28, 31.81], [-6.45, 5.44, 31.99], [0.23, 2.99, 31.83], [-5.32, 10.03, 31.72], [0.88, 5.69, 40.9], [-2.64, 3.77, 41.07], [-3.93, 4.71, 40.97], [-0.92, 6.98, 40.48], [-5.42, 4.04, 40.62], [-1.13, 4.15, 40.49], [-3.81, 6.34, 40.63], [-2.48, 2.22, 40.53], [-1.23, 8.48, 39.71], [-1.18, 5.56, 39.52], [-2.43, 6.78, 39.71], [0.34, 7.7, 39.53], [-0.83, 2.49, 39.66], [-3.04, 4.06, 38.48], [-2.51, 8.11, 38.63], [0.29, 6.12, 38.68], [-0.96, 2.59, 37.94], [-1.05, 5.55, 37.78], [-1.02, 8.57, 37.87], [0.38, 7.58, 37.79], [-2.45, 6.54, 37.88], [-1.02, 4.1, 36.98], [-5.15, 4.07, 36.98], [-2.4, 2.14, 36.98], [-3.74, 6.06, 36.98], [-1.05, 7.07, 36.92], [1.06, 5.57, 36.3], [-2.4, 3.61, 36.05], [-3.74, 4.56, 36.09], [-1.23, 7.18, 35.15], [-5.07, 4.09, 35.08], [-0.95, 4.21, 35.24], [-3.7, 5.98, 35.1], [-2.47, 2.03, 35.25], [-0.8, 8.56, 34.14], [-0.77, 5.66, 34.36], [-2.35, 6.32, 34.11], [0.35, 7.27, 34.4], [-0.99, 2.61, 34.49], [-2.93, 4.0, 33.76], [-2.39, 8.01, 33.81], [0.36, 6.09, 33.0], [-1.0, 2.59, 32.86], [-1.31, 5.51, 32.62], [-1.4, 8.38, 32.45], [0.3, 7.87, 32.74], [-2.4, 6.92, 32.41], [-1.34, 3.92, 31.87], [-1.75, 9.87, 31.7], [-2.37, 2.48, 31.98], [-3.89, 6.7, 31.65], [-0.73, 6.91, 31.73]], "relaxed_positions_A": [[-4.14, 5.46, 7.59], [-2.07, 9.97, 6.93], [-2.07, 8.85, 9.11], [-4.14, 7.5, 9.18], [-4.14, 5.88, 11.27], [-2.07, 10.16, 11.23], [-2.07, 8.85, 13.32], [-4.14, 7.5, 13.32], [-4.14, 5.9, 15.39], [-2.07, 10.2, 15.39], [-2.07, 8.85, 17.46], [-4.14, 7.5, 17.46], [-4.14, 5.9, 19.53], [-2.07, 10.2, 19.53], [-2.07, 8.85, 21.6], [-4.14, 7.5, 21.6], [-4.14, 5.9, 23.67], [-2.07, 10.2, 23.67], [-2.06, 8.83, 25.69], [-4.13, 7.51, 25.72], [-4.13, 5.9, 27.76], [-2.07, 10.26, 27.67], [-1.99, 8.92, 29.68], [-4.02, 7.53, 29.76], [-4.14, 11.36, 7.59], [2.07, 4.08, 6.93], [-6.21, 8.85, 9.11], [0.0, 1.6, 9.18], [-4.14, 11.78, 11.27], [2.07, 4.27, 11.23], [2.07, 2.95, 13.32], [0.0, 1.6, 13.32], [0.0, 0.0, 15.39], [2.07, 4.3, 15.39], [2.07, 2.95, 17.46], [0.0, 1.6, 17.46], [0.0, 0.0, 19.53], [2.07, 4.3, 19.53], [2.07, 2.95, 21.6], [0.0, 1.6, 21.6], [0.0, 0.0, 23.67], [2.07, 4.3, 23.67], [-6.19, 8.86, 25.73], [0.01, 1.62, 25.78], [-8.27, 5.94, 27.89], [2.09, 4.34, 27.77], [-5.87, 9.15, 29.95], [0.16, 1.84, 29.97], [-0.0, 5.46, 7.59], [-2.07, 4.08, 6.93], [-2.07, 2.95, 9.11], [0.0, 7.5, 9.18], [0.0, 5.88, 11.27], [-2.07, 4.27, 11.23], [-2.07, 2.95, 13.32], [0.0, 7.5, 13.32], [0.0, 5.9, 15.39], [-2.07, 4.3, 15.39], [-2.07, 2.95, 17.46], [0.0, 7.5, 17.46], [0.0, 5.9, 19.53], [-2.07, 4.3, 19.53], [-2.07, 2.95, 21.6], [0.0, 7.5, 21.6], [0.0, 5.9, 23.67], [-2.07, 4.3, 23.67], [-2.1, 2.92, 25.74], [-0.02, 7.44, 25.77], [-0.09, 5.76, 27.81], [-2.16, 4.21, 27.83], [-2.08, 2.87, 29.92], [-0.08, 7.36, 29.82], [-3.25, 8.71, 41.01], [-6.78, 6.79, 41.18], [0.22, 1.83, 41.08], [-5.05, 10.0, 40.59], [-1.28, 1.16, 40.73], [-5.27, 7.17, 40.6], [0.33, 3.46, 40.74], [-6.61, 5.24, 40.63], [2.91, 5.6, 39.81], [-5.32, 8.57, 39.63], [1.71, 3.9, 39.81], [-3.8, 10.72, 39.63], [-4.96, 5.51, 39.77], [-7.17, 7.07, 38.59], [1.64, 5.23, 38.73], [-3.84, 9.14, 38.79], [-5.1, 5.6, 38.04], [-5.18, 8.57, 37.89], [3.12, 5.69, 37.98], [-3.76, 10.6, 37.9], [1.7, 3.66, 37.99], [-5.15, 7.12, 37.09], [-1.0, 1.19, 37.09], [-6.54, 5.16, 37.09], [0.4, 3.18, 37.09], [-5.18, 10.09, 37.03], [-3.2, 8.7, 36.39], [-6.51, 6.61, 36.09], [0.42, 1.67, 36.15], [-5.21, 10.13, 35.36], [-1.03, 1.09, 35.34], [-4.99, 7.18, 35.38], [0.48, 3.22, 35.35], [-6.55, 5.05, 35.27], [3.04, 5.6, 34.36], [-5.03, 8.64, 34.58], [1.76, 3.73, 34.39], [-3.78, 10.46, 34.45], [-5.29, 5.84, 34.3], [-7.36, 7.17, 33.8], [1.79, 5.09, 33.07], [-3.71, 8.97, 33.54], [-4.84, 5.31, 31.64], [-5.17, 8.34, 32.82], [3.32, 5.69, 32.56], [-3.63, 10.4, 32.59], [1.68, 3.41, 32.62], [-5.35, 6.6, 32.62], [-0.9, 1.35, 31.85], [-6.4, 5.41, 32.19], [0.22, 3.03, 31.89], [-5.27, 10.03, 31.8], [0.89, 5.76, 41.01], [-2.64, 3.84, 41.18], [-3.92, 4.78, 41.08], [-0.91, 7.05, 40.59], [-5.42, 4.11, 40.73], [-1.13, 4.22, 40.6], [-3.81, 6.41, 40.74], [-2.47, 2.29, 40.63], [-1.23, 8.55, 39.81], [-1.18, 5.62, 39.63], [-2.43, 6.85, 39.81], [0.34, 7.77, 39.63], [-0.82, 2.56, 39.77], [-3.03, 4.13, 38.59], [-2.5, 8.18, 38.73], [0.3, 6.19, 38.79], [-0.96, 2.66, 38.04], [-1.04, 5.62, 37.89], [-1.02, 8.64, 37.98], [0.38, 7.65, 37.9], [-2.44, 6.61, 37.99], [-1.01, 4.17, 37.09], [-5.14, 4.14, 37.09], [-2.4, 2.21, 37.09], [-3.74, 6.13, 37.09], [-1.04, 7.14, 37.03], [1.1, 5.62, 36.38], [-2.36, 3.65, 36.13], [-3.7, 4.6, 36.2], [-1.25, 7.27, 35.2], [-4.95, 4.27, 35.06], [-0.88, 4.26, 35.35], [-3.76, 5.91, 35.09], [-2.45, 2.05, 35.36], [-0.77, 8.65, 34.15], [-0.75, 5.72, 34.45], [-2.35, 6.35, 34.14], [0.36, 7.33, 34.48], [-1.0, 2.67, 34.59], [-2.82, 3.99, 33.81], [-2.36, 8.03, 33.76], [0.4, 6.12, 33.1], [-0.97, 2.63, 32.95], [-1.23, 5.53, 32.68], [-1.31, 8.42, 32.44], [0.35, 7.89, 32.79], [-2.34, 6.9, 32.41], [-1.28, 3.95, 31.93], [-1.67, 9.87, 31.58], [-2.33, 2.48, 32.01], [-3.79, 6.58, 31.58], [-0.65, 6.91, 31.78]], "largest_force_eV_per_A": 0.162}, "run_times": ["structure search with the learned potential PET-MAD and D3 (176 atoms): 561 s on 16 vCPUs (AMD EPYC).", "r²SCAN+rVV10 potentials and edges of a bulk crystal in our DFT code (4 atoms): 4 s on 16 vCPUs (AMD EPYC).", "HSE06 band edges of a bulk crystal in our DFT code (4 atoms): 7 s on 16 vCPUs (AMD EPYC).", "r²SCAN+rVV10 relaxation of a slab in our DFT code, 8 runs (72 to 176 atoms): 37 to 1,399 s each on 16 vCPUs (AMD EPYC).", "r²SCAN+rVV10 single point of a slab in our DFT code, 7 runs (72 to 176 atoms): 67 to 579 s each on 16 vCPUs (AMD EPYC, Intel Xeon)."]}